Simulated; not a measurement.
{"subject": "Diffusion of C as an interstitial along the coincidence interface of C54 TiSi2(001) with Ru(0001)", "series": ["Interstitials diffusing along the coincidence interface of C54 TiSi2(001) with Ru(0001), in which the moving element changes", "Diffusion of C as an interstitial along interfaces of TiSi2 (C54), in which the liner or cap changes"], "method": "Plane-wave PAW r²SCAN, at a cutoff of 450 eV, with no spin–orbit coupling, zero-point energy, tunnelling or entropy. The periodic cell has 132 sites and one defect, 9.5 Å from its images. Its size is fixed, as are the atoms at its second interface, 14.9 Å away through the TiSi2 and 8.3 Å on the other side. The perfect crystal's cell has 96 sites, and meshes that are about as dense. A learned potential proposed the defect's forms and the hops between them, some of several atoms at once, from 4.5 Å into the TiSi2, where heights are negative, to 1.0 Å beyond the interface. The guest wasn't tried on the sites of the Ru or inside that, where it may lie lower. An optimiser of ours then relaxed on r²SCAN's forces the forms that might be lowest, and the forms and saddles of the lowest routes, aiming at 0.03 eV/Å, on 6 k-points and with a Gaussian smearing of 0.25 eV. Those runs had no spin. Hops in which atoms pass from site to site in a ring round the cell, or that take an antisite about half its width from the rest of the defect, were left out. Each relaxed hop was traced from end to end, in steps that move no atom by more than about 1 Å, so a short one may have no points but its ends and its top. No frequencies were calculated. Each energy is a single point on 31 k-points, with a search for lower electronic states, extrapolated from a smearing of 0.15 eV. There the program solves a few k-points and interpolates to the rest, and the search's trials take a coarser mesh. The other methods are such single points on r²SCAN's deciding structures, on 31 k-points, scaled to their own volume of TiSi2: PBEsol (390 eV, lengths × 0.996) and RPBE (390 eV, lengths × 1.0114). Lengths, charges and moments are r²SCAN's. A route is a chain of hops that carries C on without end, at least partly along the named direction, and its migration barrier is its highest point over that defect's lowest form. Each migration barrier counts from the lowest state in its own cell, so where the interface binds the mover it can have a higher one than the crystal and still carry more.", "known_errors": "In random cases without a gap, a second search, twice as hard and on another potential, changed the easiest direction's value by 0.03 eV on average (2% of the mean value), and by over 0.1 eV in 4 of 32, and the other direction's by 0.02 eV on average (1% of the mean value), and by over 0.1 eV in 3 of 32. In tests, mostly of metals' grain boundaries, a new search in a cell of about twice the area changed the easiest direction's value by 0.15 eV on average (8% of the mean value), and by over 0.1 eV in 7 of 12, and the other direction's by 0.13 eV on average (6% of the mean value), and by over 0.1 eV in 3 of 11. One ordered boundary or interface at 0 K isn't a real one, which is more disordered and has many routes.", "lab_check": "This sort missed its lab check, of activation energies along wires' interfaces. Differences between liners or caps were off by 0.39 eV, or 128% of their measured size. Real liners and caps are often amorphous, and ours are crystals.", "clean_interface": {"method": "r²SCAN", "surface_cells_of_wire_and_partner": [1, 3], "angle_between_their_shortest_lattice_vectors_deg": 29.9, "wire_strain_percent": 0, "partner_principal_strains_percent": [2.0, 1.4], "wire_thickness_A": 14.9, "partner_thickness_A": 8.4, "wire_atoms_in_a_full_layer": 12, "wire_atoms_added_at_the_interface": 0, "wires_outer_layers": [{"atoms": 12, "spacing_from_the_partners_first_layer_A": 1.99}], "pairs_across_the_interface": {"Si-Ru": {"shortest_A": 2.45, "within_3.08_A": {"pairs_per_nm2": 30.5, "mean_A": 2.51}}, "Ti-Ru": {"shortest_A": 2.61, "within_3.67_A": {"pairs_per_nm2": 15.3, "mean_A": 2.63}}}, "work_of_separation_J_m2": 4.92, "work_of_parting_one_layer_within_the_wire_J_m2": 3.43, "found_by": "learned potentials' searches over translations and the number of the wire's formula units, with the lowest forms relaxed in r²SCAN. The orientation and termination were chosen, and the interface was kept sharp."}, "in_the_perfect_crystal": [{"defect": "C as an interstitial", "searched": {"PET-MAD": {"starts": 45, "forms": 7, "paths": 218}, "r²SCAN": {"forms": 3, "paths": 7, "further_tops_looked_at": 28}}, "forms": [{"form": "A", "C": {"neighbours_A": {"Si": [1.91, 1.91, 2.01, 2.01]}, "next_atom_beyond_those_A": 2.51, "Voronoi_volume_A3": 8.9, "Bader_charge_e": -2.71}, "over_the_lowest_form_eV": {"r²SCAN": 0.0}}, {"form": "B", "C": {"neighbours_A": {"Si": [1.85, 2.0, 2.02], "Ti": [1.92]}, "next_atom_beyond_those_A": 2.43, "Voronoi_volume_A3": 9.4, "Bader_charge_e": -2.38}, "over_the_lowest_form_eV": {"r²SCAN": 0.9}}], "main_hops": [{"hop": 1, "between_forms": ["B", "B"], "atoms_that_move_A": [["C", 1.33]], "C_at_the_top": {"neighbours_A": {"Si": [1.79, 2.2, 2.32], "Ti": [1.89, 2.35, 2.35]}, "next_atom_beyond_those_A": 2.77, "Voronoi_volume_A3": 9.6, "Bader_charge_e": -1.97}, "top_over_its_two_ends_eV": {"r²SCAN": [0.04, 0.04]}, "top_over_the_lowest_form_eV": {"r²SCAN": 0.93}}, {"hop": 2, "between_forms": ["A", "B"], "atoms_that_move_A": [["C", 1.19]], "C_at_the_top": {"neighbours_A": {"Si": [1.89, 1.89, 2.0], "Ti": [2.0]}, "next_atom_beyond_those_A": 2.35, "Voronoi_volume_A3": 9.4, "Bader_charge_e": -2.46}, "top_over_its_two_ends_eV": {"r²SCAN": [0.98, 0.08]}, "top_over_the_lowest_form_eV": {"r²SCAN": 0.98}}], "lowest_route_in_any_direction": {"hops_in_a_repeat": 6, "repeat_A": 4.78, "highest_hop": 2, "migration_barrier_eV": {"r²SCAN": 0.98, "PBEsol": 0.94, "RPBE": 0.84}}}], "at_the_interface": [{"defect": "C as an interstitial", "searched": {"PET-MAD": {"starts": 103, "forms": 23, "paths": 358}, "r²SCAN": {"forms": 5, "paths": 8, "further_tops_looked_at": 16}}, "forms": [{"form": "A", "C": {"height_A": -2.15, "neighbours_A": {"Si": [1.93, 1.95, 1.97, 2.04]}, "next_atom_beyond_those_A": 2.5, "Voronoi_volume_A3": 9.0, "Bader_charge_e": -2.69}, "over_the_lowest_form_eV": {"r²SCAN": 0.0}}, {"form": "B", "C": {"height_A": -2.03, "neighbours_A": {"Si": [1.9, 1.99, 2.0, 2.03]}, "next_atom_beyond_those_A": 2.43, "Voronoi_volume_A3": 8.9, "Bader_charge_e": -2.65}, "over_the_lowest_form_eV": {"r²SCAN": 0.56}}, {"form": "C", "C": {"height_A": -3.56, "neighbours_A": {"Si": [1.82, 2.0, 2.01]}, "next_atom_beyond_those_A": 2.27, "Voronoi_volume_A3": 9.7, "Bader_charge_e": -2.43}, "atoms_between_sites": ["C", "Si"], "host_atoms_well_off_their_sites": 1, "over_the_lowest_form_eV": {"r²SCAN": 1.16}}, {"form": "D", "C": {"height_A": -3.46, "neighbours_A": {"Si": [1.88, 1.99, 1.99], "Ti": [1.94]}, "next_atom_beyond_those_A": 2.27, "Voronoi_volume_A3": 9.4, "Bader_charge_e": -2.4}, "over_the_lowest_form_eV": {"r²SCAN": 1.38}}], "main_hops": [{"hop": 1, "between_forms": ["A", "B"], "atoms_that_move_A": [["C", 2.41]], "C_at_the_top": {"height_A": -2.12, "neighbours_A": {"Si": [1.75, 1.82], "Ti": [2.03, 2.3]}, "next_atom_beyond_those_A": 2.62, "Voronoi_volume_A3": 9.8, "Bader_charge_e": -2.32}, "top_over_its_two_ends_eV": {"r²SCAN": [1.22, 0.66]}, "top_over_the_lowest_form_eV": {"r²SCAN": 1.22}}, {"hop": 2, "between_forms": ["A", "B"], "atoms_that_move_A": [["C", 2.37]], "C_at_the_top": {"height_A": -2.16, "neighbours_A": {"Si": [1.75, 1.8]}, "next_atom_beyond_those_A": 2.05, "Voronoi_volume_A3": 9.9, "Bader_charge_e": -2.33}, "top_over_its_two_ends_eV": {"r²SCAN": [1.26, 0.7]}, "top_over_the_lowest_form_eV": {"r²SCAN": 1.26}}, {"hop": 3, "between_forms": ["C", "D"], "atoms_that_move_A": [["C", 0.87]], "C_at_the_top": {"height_A": -3.46, "neighbours_A": {"Si": [1.88, 1.99, 1.99], "Ti": [1.94]}, "next_atom_beyond_those_A": 2.27, "Voronoi_volume_A3": 9.4, "Bader_charge_e": -2.4}, "top": "Its higher end, as no barrier was found between the two.", "top_over_its_two_ends_eV": {"r²SCAN": [0.22, 0.0]}, "top_over_the_lowest_form_eV": {"r²SCAN": 1.38}}, {"hop": 4, "between_forms": ["D", "B"], "atoms_that_move_A": [["C", 2.49]], "C_at_the_top": {"height_A": -3.39, "neighbours_A": {"Si": [1.8, 2.21, 2.24], "Ti": [1.9, 2.25, 2.35]}, "next_atom_beyond_those_A": 2.77, "Voronoi_volume_A3": 9.5, "Bader_charge_e": -2.04}, "top_over_its_two_ends_eV": {"r²SCAN": [0.04, 0.86]}, "top_over_the_lowest_form_eV": {"r²SCAN": 1.42}}, {"hop": 5, "between_forms": ["C", "A"], "atoms_that_move_A": [["C", 2.46], ["Si", 1.02]], "C_at_the_top": {"height_A": -2.85, "neighbours_A": {"Si": [1.8, 1.97], "Ti": [1.87]}, "next_atom_beyond_those_A": 2.2, "Voronoi_volume_A3": 9.3, "Bader_charge_e": -2.17}, "top_over_its_two_ends_eV": {"r²SCAN": [0.34, 1.5]}, "top_over_the_lowest_form_eV": {"r²SCAN": 1.5}}], "lowest_route_along_[110]": {"hops_in_a_repeat": 2, "repeat_A": {"[110]": 4.76, "the normal to [110]": 0.0}, "highest_hop": 2, "migration_barrier_eV": {"r²SCAN": 1.26, "PBEsol": 1.31, "RPBE": 1.07}}, "lowest_route_along_the_normal_to_[110]": {"hops_in_a_repeat": 4, "repeat_A": {"[110]": 2.4, "the normal to [110]": 4.13}, "highest_hop": 5, "migration_barrier_eV": {"r²SCAN": 1.5, "PBEsol": 1.5, "RPBE": 1.29}}}], "result": {"in the perfect crystal": {"migration_barrier_eV": {"r²SCAN": 0.98, "PBEsol": 0.94, "RPBE": 0.84}}, "along [110]": {"migration_barrier_eV": {"r²SCAN": 1.26, "PBEsol": 1.31, "RPBE": 1.07}}, "along the normal to [110]": {"migration_barrier_eV": {"r²SCAN": 1.5, "PBEsol": 1.5, "RPBE": 1.29}}, "segregation_energy_eV_negative_if_bound": {"r²SCAN": -0.72, "PBEsol": -0.68, "RPBE": -0.66}, "easiest_top_over_the_lowest_state_in_the_perfect_crystal_eV": {"r²SCAN": 0.54, "PBEsol": 0.62, "RPBE": 0.4}, "easiest_direction_less_the_perfect_crystal_eV": {"r²SCAN": 0.28, "PBEsol": 0.36, "RPBE": 0.23}, "agreement": "The methods agree on the sign. In r²SCAN, PBEsol and RPBE the migration barrier is higher along the interface. They span 0.13 eV, or 36% of the largest.", "with_the_segregation_energy_counted": {"about": "That difference plus the segregation energy is the change in the activation energy of the flux that this defect carries, while it's dilute and in equilibrium with the perfect crystal. A strongly bound one soon fills its sites, and then gains less. Another defect may carry more.", "easiest_direction_less_the_perfect_crystal_eV": {"r²SCAN": -0.44, "PBEsol": -0.32, "RPBE": -0.43}, "agreement": "The methods agree on the sign. In r²SCAN, PBEsol and RPBE that flux has a lower activation energy along the interface. They span 0.12 eV, or 27% of the largest."}, "log10_rates": {"about": "The common logarithm of (kT/h) exp(−E/kT), per second, with that migration barrier as E. The prefactor is assumed, and entropies and correlation are left out, so it may be off by a few powers of ten. It's for a defect that is already there.", "at_100_C": {"easiest direction": {"r²SCAN": -4.1, "PBEsol": -4.8, "RPBE": -1.6, "spread": 3.2}, "perfect crystal": {"r²SCAN": -0.3, "PBEsol": 0.2, "RPBE": 1.5, "spread": 1.8}}, "at_400_C": {"easiest direction": {"r²SCAN": 3.7, "PBEsol": 3.3, "RPBE": 5.1, "spread": 1.8}, "perfect crystal": {"r²SCAN": 5.8, "PBEsol": 6.1, "RPBE": 6.9, "spread": 1.1}}}}, "structures": {"of": "C as an interstitial, at the interface, relaxed in r²SCAN", "cell_A": [[9.5153, 0.0, 0.0], [4.7153, 8.2648, 0.0], [-1.969, -2.0813, 23.2306]], "interface_at_z_A": 11.62, "symbols": "Ti Si Si Ti Si Si Ru Ru Ru Ru Ru Ru Ti Si Si Ti Si Si Ru Ru Ru Ru Ru Ru Ti Si Si Ti Si Si Ti Si Si Ti Si Si Ti Si Si Ti Si Si Ti Si Si Ti Si Si Ti Si Si Ti Si Si Ti Si Si Ti Si Si Ru Ru Ru Ru Ru Ru Ru Ru Ru Ru Ru Ru Ru Ru Ru Ru Ru Ru Ti Si Si Ti Si Si Ti Si Si Ti Si Si Ti Si Si Ti Si Si Ti Si Si Ti Si Si Ti Si Si Ti Si Si Ti Si Si Ti Si Si Ru Ru Ru Ru Ru Ru Ru Ru Ru Ru Ru Ru Ru Ru Ru Ru Ru Ru C", "lowest_form_A": [[4.13, 1.4, 21.06], [4.1, -1.3, 20.88], [6.51, -0.01, 20.89], [1.77, -2.74, 21.06], [-0.66, -1.3, 20.88], [1.76, -0.01, 20.89], [0.09, -2.74, 18.99], [4.83, 0.02, 18.95], [4.85, -2.74, 18.99], [2.44, -1.38, 18.91], [2.47, -4.11, 18.95], [7.2, -1.38, 18.91], [11.24, 5.53, 21.06], [11.22, 2.83, 20.88], [13.63, 4.13, 20.89], [8.88, 1.4, 21.06], [6.46, 2.83, 20.88], [8.87, 4.13, 20.89], [7.21, 1.39, 18.99], [11.94, 4.15, 18.95], [11.97, 1.39, 18.99], [9.56, 2.75, 18.91], [9.59, 0.02, 18.95], [14.32, 2.75, 18.91], [2.99, -0.61, 23.1], [5.32, -1.99, 23.14], [5.41, 0.77, 23.12], [0.63, -4.74, 23.09], [0.57, -1.99, 23.14], [3.05, -3.36, 23.13], [7.35, 1.46, 2.02], [7.4, -1.27, 2.02], [2.58, -4.07, 2.01], [4.99, -2.67, 2.02], [2.65, -1.27, 2.01], [4.93, 0.06, 2.02], [6.16, -0.62, 4.15], [6.11, 2.11, 4.15], [1.44, -3.38, 4.13], [1.4, -0.62, 4.12], [3.75, -2.03, 4.14], [3.81, 0.78, 4.14], [8.52, -0.61, 6.24], [6.19, 0.78, 6.28], [1.44, -2.03, 6.22], [3.79, -0.64, 6.24], [3.84, -3.36, 6.29], [6.13, -2.04, 6.28], [4.96, 1.42, 8.46], [7.32, -0.0, 8.4], [0.15, -1.51, 8.18], [2.59, -2.68, 8.44], [2.62, 0.17, 8.24], [4.99, -1.28, 8.41], [0.15, -2.68, 10.44], [7.3, -1.38, 10.67], [2.49, -4.07, 10.68], [4.88, -2.69, 10.48], [2.53, -1.46, 10.84], [4.87, 0.08, 10.68], [-0.69, -1.36, 12.59], [4.0, 1.4, 12.66], [4.08, -1.35, 12.64], [1.68, 0.07, 12.68], [1.64, -2.74, 12.67], [6.43, 0.03, 12.57], [0.07, -2.73, 14.73], [4.84, 0.04, 14.76], [4.84, -2.74, 14.73], [2.46, -1.37, 14.76], [2.48, -4.12, 14.76], [7.21, -1.36, 14.75], [-0.72, -1.37, 16.82], [4.03, 1.39, 16.84], [4.05, -1.36, 16.82], [1.66, 0.02, 16.82], [1.66, -2.75, 16.84], [6.42, 0.01, 16.82], [10.1, 3.52, 23.1], [12.44, 2.14, 23.14], [12.53, 4.9, 23.12], [7.75, -0.61, 23.09], [7.68, 2.14, 23.14], [10.17, 0.77, 23.13], [14.46, 5.6, 2.02], [14.52, 2.86, 2.02], [9.69, 0.07, 2.0], [12.1, 1.46, 2.02], [9.76, 2.86, 2.02], [12.05, 4.2, 2.02], [13.27, 3.5, 4.15], [13.23, 6.24, 4.14], [8.57, 0.79, 4.14], [8.52, 3.51, 4.15], [10.87, 2.13, 4.14], [10.92, 4.9, 4.15], [15.66, 3.5, 6.27], [13.3, 4.9, 6.27], [8.48, 2.1, 6.3], [10.9, 3.5, 6.28], [10.9, 0.77, 6.24], [13.24, 2.1, 6.29], [12.07, 5.55, 8.45], [14.43, 4.1, 8.4], [7.36, 2.85, 8.42], [9.73, 1.38, 8.47], [9.67, 4.13, 8.42], [12.1, 2.86, 8.44], [7.28, 1.42, 10.49], [14.39, 2.75, 10.69], [9.63, 0.14, 10.83], [11.99, 1.35, 10.48], [9.67, 2.77, 10.68], [12.0, 4.19, 10.68], [6.42, 2.76, 12.6], [11.13, 5.54, 12.65], [11.18, 2.76, 12.61], [8.78, 4.17, 12.57], [8.77, 1.44, 12.71], [13.55, 4.18, 12.56], [7.18, 1.4, 14.74], [11.95, 4.16, 14.74], [11.97, 1.42, 14.76], [9.58, 2.79, 14.76], [9.58, 0.02, 14.77], [14.33, 2.78, 14.75], [6.4, 2.77, 16.82], [11.14, 5.52, 16.84], [11.16, 2.78, 16.82], [8.78, 4.15, 16.82], [8.78, 1.39, 16.84], [13.54, 4.15, 16.81], [1.36, -0.71, 9.46]], "top_of_the_easiest_route_A": [[4.13, 1.4, 21.06], [4.1, -1.3, 20.88], [6.51, -0.01, 20.89], [1.77, -2.74, 21.06], [-0.66, -1.3, 20.88], [1.76, -0.01, 20.89], [0.09, -2.74, 18.99], [4.83, 0.02, 18.95], [4.85, -2.74, 18.99], [2.44, -1.38, 18.91], [2.47, -4.11, 18.95], [7.2, -1.38, 18.91], [11.24, 5.53, 21.06], [11.22, 2.83, 20.88], [13.63, 4.13, 20.89], [8.88, 1.4, 21.06], [6.46, 2.83, 20.88], [8.87, 4.13, 20.89], [7.21, 1.39, 18.99], [11.94, 4.15, 18.95], [11.97, 1.39, 18.99], [9.56, 2.75, 18.91], [9.59, 0.02, 18.95], [14.32, 2.75, 18.91], [2.99, -0.6, 23.09], [5.33, -1.98, 23.13], [5.42, 0.78, 23.12], [0.63, -4.73, 23.09], [0.57, -1.98, 23.13], [3.06, -3.35, 23.12], [7.34, 1.48, 2.01], [7.4, -1.26, 2.01], [2.58, -4.05, 2.0], [4.99, -2.66, 2.02], [2.65, -1.26, 2.01], [4.93, 0.08, 2.01], [6.16, -0.6, 4.14], [6.12, 2.14, 4.14], [1.44, -3.38, 4.1], [1.4, -0.59, 4.12], [3.76, -2.0, 4.14], [3.81, 0.8, 4.15], [8.49, -0.6, 6.17], [6.17, 0.83, 6.25], [1.49, -2.03, 6.16], [3.78, -0.6, 6.27], [3.85, -3.34, 6.27], [6.11, -2.01, 6.27], [4.97, 1.48, 8.45], [7.28, 0.02, 8.34], [0.21, -1.53, 8.07], [2.61, -2.68, 8.42], [2.64, 0.06, 8.43], [5.0, -1.25, 8.42], [0.16, -2.45, 10.4], [7.24, -1.41, 10.73], [2.48, -4.0, 10.67], [4.9, -2.69, 10.49], [2.59, -1.32, 10.68], [4.88, 0.1, 10.67], [-0.72, -1.4, 12.68], [4.03, 1.39, 12.66], [4.07, -1.37, 12.62], [1.77, 0.01, 12.69], [1.64, -2.73, 12.64], [6.43, 0.03, 12.57], [0.09, -2.75, 14.74], [4.84, 0.02, 14.77], [4.84, -2.74, 14.74], [2.47, -1.4, 14.77], [2.47, -4.11, 14.75], [7.2, -1.36, 14.77], [-0.71, -1.37, 16.82], [4.03, 1.39, 16.84], [4.05, -1.37, 16.83], [1.67, 0.01, 16.82], [1.66, -2.75, 16.84], [6.42, 0.01, 16.82], [10.11, 3.53, 23.09], [12.44, 2.15, 23.13], [12.53, 4.92, 23.12], [7.75, -0.6, 23.09], [7.68, 2.15, 23.13], [10.17, 0.78, 23.12], [14.46, 5.61, 2.0], [14.51, 2.87, 2.01], [9.69, 0.08, 2.0], [12.1, 1.48, 2.02], [9.76, 2.87, 2.02], [12.05, 4.21, 2.01], [13.27, 3.52, 4.14], [13.24, 6.26, 4.11], [8.57, 0.82, 4.11], [8.52, 3.53, 4.14], [10.87, 2.14, 4.15], [10.92, 4.92, 4.15], [15.65, 3.54, 6.27], [13.29, 4.93, 6.25], [8.47, 2.12, 6.27], [10.89, 3.52, 6.28], [10.93, 0.77, 6.28], [13.23, 2.11, 6.29], [12.05, 5.59, 8.43], [14.42, 4.16, 8.43], [7.36, 2.88, 8.41], [9.71, 1.39, 8.46], [9.67, 4.19, 8.4], [12.13, 2.89, 8.42], [7.26, 1.45, 10.48], [14.44, 2.83, 10.67], [9.72, 0.24, 11.07], [12.09, 1.5, 10.52], [9.67, 2.82, 10.67], [12.02, 4.26, 10.67], [6.42, 2.77, 12.59], [11.13, 5.51, 12.67], [11.17, 2.77, 12.63], [8.78, 4.16, 12.58], [8.73, 1.47, 12.72], [13.55, 4.17, 12.54], [7.17, 1.39, 14.75], [11.96, 4.14, 14.75], [11.97, 1.41, 14.76], [9.58, 2.78, 14.77], [9.59, 0.02, 14.77], [14.33, 2.78, 14.74], [6.4, 2.77, 16.82], [11.14, 5.51, 16.84], [11.16, 2.77, 16.83], [8.78, 4.15, 16.82], [8.78, 1.39, 16.84], [13.54, 4.14, 16.82], [0.01, -0.39, 9.46]]}, "run_times": ["search for forms and paths on the learned potential PET-MAD (133 atoms): 1,427 s on 16 vCPUs (Intel Xeon).", "r²SCAN relaxations of forms, paths and saddles in the DFT code, 11 runs (133 atoms): 13 to 120 s each on one H100.", "force constants on the learned potential PET-MAD, from which DFT's optimiser starts, 8 runs (133 atoms): 36 to 64 s each on 8 vCPUs (AMD EPYC, Intel Xeon).", "search for forms and paths on the learned potential PET-MAD, 23 runs (97 to 133 atoms): 2 to 1,673 s each on 8 vCPUs (AMD EPYC, Intel Xeon).", "r²SCAN single point, with a search for lower electronic states, in the DFT code, 9 runs (133 atoms): 38 to 60 s each on one H100.", "PBEsol stresses of the perfect crystal, for its lattice, in the DFT code (6 atoms): 76 s on 16 vCPUs (AMD EPYC).", "PBEsol single point, with a search for lower electronic states, in the DFT code, 5 runs (132 to 133 atoms): 21 to 33 s each on one H100.", "RPBE stresses of the perfect crystal, for its lattice, in the DFT code (6 atoms): 59 s on 16 vCPUs (AMD EPYC).", "RPBE single point, with a search for lower electronic states, in the DFT code, 5 runs (132 to 133 atoms): 19 to 29 s each on one H100.", "r²SCAN single point, with a search for lower electronic states, in the DFT code (132 atoms): 91 s on one H200.", "r²SCAN relaxations of forms, paths and saddles in the DFT code, 18 runs (97 atoms): 43 to 782 s each on 8 vCPUs (AMD EPYC, AMD EPYC 9755, Intel Xeon 6975P-C).", "r²SCAN single point, with a search for lower electronic states, in the DFT code, 5 runs (96 to 97 atoms): 420 to 502 s each on 8 vCPUs (AMD EPYC, AMD EPYC 9755).", "PBEsol single point, with a search for lower electronic states, in the DFT code, 4 runs (96 to 97 atoms): 197 to 206 s each on 8 vCPUs (AMD EPYC, AMD EPYC 9755, Intel Xeon).", "RPBE single point, with a search for lower electronic states, in the DFT code, 4 runs (96 to 97 atoms): 174 to 222 s each on 8 vCPUs (AMD EPYC, AMD EPYC 9755, Intel Xeon)."]}